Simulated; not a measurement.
{"formula": "Au2HfTe3", "space_group": "C2/m", "property": "Bader charges", "method": {"name": "r²SCAN+rVV10, with Bader's analysis of the density", "program": "our DFT code", "known_error": "In our tests on over 100 crystals, our DFT code's and VASP's mean charges of an element differed by 0.01 e in the median, and by about 0.3 e at most, in perchlorates, where our DFT code's match a calculation with all the electrons."}, "notes": ["Sites are numbered by element in the order of the structure's list, and are given only where an element's atoms differ by 0.05 e or more.", "A Bader charge is not an oxidation state: in a salt it's usually smaller, and in an alloy it also counts how the atoms share the space.", "Our own script averages the atoms' charges, and gives any maximum of the density on a bond between two like atoms of a non-metal or metalloid to those atoms.", "The values leave out spin–orbit coupling.", "The remaining notes are on the crystal's structure and ground state.", "Without spin–orbit coupling, a narrow gap in r²SCAN+rVV10 of a compound of Sb, Te, Hg or Tl can be too wide as well as too narrow."], "structure": {"cell": {"a": 20.597, "b": 4.187, "c": 7.5, "beta": 96.11}, "sites": [["Au", "4i", 0.0498, 0, 0.1507], ["Au", "4i", 0.2962, 0, 0.5438], ["Hf", "4i", 0.3537, 0, 0.9352], ["Te", "4i", 0.0938, 0, 0.8218], ["Te", "4i", 0.2457, 0, 0.1924], ["Te", "4i", 0.4248, 0, 0.6236]], "relaxed_in": "r²SCAN+rVV10", "starting_structure": "a guess, made by putting other elements into another crystal's structure, and relaxing or resizing it with learned potentials"}, "values": {"mean_charges_e": {"Au": -0.36, "Hf": 1.82, "Te": -0.37}, "charges_of_unlike_sites_e": {"Au1": -0.46, "Au2": -0.27, "Te1": -0.49, "Te2": -0.55, "Te3": -0.05}, "mean_basin_volumes_Å3": {"Au": 24.3, "Hf": 14.6, "Te": 32.6}}, "ground_state": {"method": "r²SCAN+rVV10", "program": "our DFT code", "energy_above_hull_meV_per_atom": 45, "magnetic_order": "none"}, "run_times": {"this_property": ["Our DFT code, r²SCAN+rVV10 single point with Bader charges (12 atoms, 135 k-points): 21 s on 16 vCPUs (AMD EPYC)."]}}